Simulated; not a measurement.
{"formula": "Li4Re3O8", "space_group": "R-3m", "property": "orbital make-up of the electronic states", "method": {"name": "r²SCAN, with Löwdin's projections of the states", "program": "our DFT code", "known_error": "In our tests on 61 crystals, our DFT code and VASP agreed within 0.05 eV on a centre and 1 point on a share nine times in ten, but another choice of orbitals often changes a share by 10 to 60% of itself, and typically moves a centre by 0.1 eV, or by 0.3 for an early metal's d and 0.7 for a metal's p."}, "notes": ["Our DFT code projects the states on free atoms' orbitals, made orthogonal by Löwdin's method, and our own script averages over energy, so counts and shares are approximate.", "A shell's centre is the mean energy of the middle 80% of its filled states, over all its element's atoms, and its marks are the means around their 10% and 90% points. Its count includes its share of the bonds, so a formally empty shell has one too.", "What a shell has below the lowest energy that is counted, as in the 2s bands of N, O and F, is left out, so its count can be short.", "Energies are from the valence-band top, and states are counted down to −12 eV. A shell may have gaps between its marks, so its centre is a mean and needn't be a level. Weight in a distant band can pull a mark far out, and the centre too.", "The shares of the highest filled and the lowest empty state are means over any states that are degenerate with them. Those within 0.3 eV can differ, since a flatter band nearby can outweigh that state.", "The rest of the states lies in shells that aren't named, such as most elements' outer s, or in no orbital, as between the atoms. Most metals' empty p shells aren't projected on, so their neighbours' counts and shares take in part of that weight.", "These states are calculated without spin–orbit coupling, which would split Re 5d.", "The remaining notes are on the crystal's structure and ground state.", "With spin–orbit coupling a gap in r²SCAN is usually too narrow, so it needn't be nearer the real one than the gap without.", "The magnetic orders were compared without spin–orbit coupling, which is strong on Re, and can change which is lowest.", "r²SCAN can choose the wrong magnetic order, or give one to a crystal that really has none."], "caution": "The crystal's structure or ground state is in some doubt; see the notes after the results.", "values": {"filled_shells": {"Re 5d": {"electrons_per_atom": 4.7, "centre_eV": -4.9, "lower_mark_eV": -8.3, "upper_mark_eV": -0.8}, "O 2p": {"electrons_per_atom": 5.0, "centre_eV": -5.42, "lower_mark_eV": -7.9, "upper_mark_eV": -3.1}}, "shares_within_0.3_eV_of_the_valence_band_top_percent": {"Re 5d": 67, "O 2p": 30, "the rest": 3}, "shares_within_0.3_eV_of_the_conduction_band_bottom_percent": {"Re 5d": 76, "O 2p": 22, "the rest": 2}, "shares_of_the_highest_filled_state_percent": {"Re 5d": 68, "O 2p": 30, "the rest": 2}, "shares_of_the_lowest_empty_state_percent": {"Re 5d": 75, "O 2p": 22, "the rest": 3}}, "structure": {"cell": {"a": 5.688, "c": 32.018}, "sites": [["Li", "3a", 0, 0, 0], ["Li", "3b", 0, 0, 0.5], ["Li", "6c", 0, 0, 0.1742], ["Li", "6c", 0, 0, 0.2442], ["Li", "6c", 0, 0, 0.3139], ["Re", "18h", 0.1478, 0.8522, 0.584], ["O", "6c", 0, 0, 0.114], ["O", "6c", 0, 0, 0.3715], ["O", "18h", 0.1627, 0.8373, 0.4572], ["O", "18h", 0.1639, 0.8361, 0.95]], "relaxed_in": "r²SCAN", "starting_structure": "a guess, made by putting other elements into another crystal's structure, and relaxing or resizing it with learned potentials"}, "ground_state": {"method": "r²SCAN", "program": "our DFT code", "energy_above_hull_meV_per_atom": 33, "magnetic_order": "antiferromagnetic"}, "notes_on_the_results": {"notes": ["The remaining notes are on the crystal's structure and ground state.", "In its magnetic order, a distortion strains the crystal by up to 0.5% and shifts atoms by up to 0.03 Å, which is averaged out in the structure that is given.", "The ground state's band edges weren't searched for again with spin–orbit coupling, so its gap with that may be too wide.", "Without a U, the gap in r²SCAN of a compound with moments on an open d shell can be several times too narrow."]}, "run_times": {"this_property": ["Our DFT code, r²SCAN single point with density of states (60 atoms, 54 k-points, 360-point k-mesh for the density of states, spin-polarised): 14 min on 16 vCPUs (Intel Xeon)."]}}